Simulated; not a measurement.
{"formula": "YMn9Si2", "space_group": "I4_1/amd", "property": "orbital make-up of the electronic states", "method": {"name": "r²SCAN, with Löwdin's projections of the states", "program": "our DFT code", "known_error": "In our tests on 61 crystals, our DFT code and VASP agreed within 0.05 eV on a centre and 1 point on a share nine times in ten, but another choice of orbitals often changes a share by 10 to 60% of itself, and typically moves a centre by 0.1 eV, or by 0.3 for an early metal's d and 0.7 for a metal's p."}, "notes": ["Our DFT code projects the states on free atoms' orbitals, made orthogonal by Löwdin's method, and our own script averages over energy, so counts and shares are approximate.", "A shell's centre is the mean energy of the middle 80% of its filled states, over all its element's atoms, and its marks are the means around their 10% and 90% points. Its count includes its share of the bonds, so a formally empty shell has one too.", "Energies are from the Fermi level, and states are counted down to −12 eV, or −17 for Y 4d and Si 3p. A shell may have gaps between its marks, so its centre is a mean and needn't be a level. Weight in a distant band can pull a mark far out, and the centre too.", "Densities of states are of both spins, and are converged to about 5%, except beside narrow peaks and in dips. Those at the Fermi level are averaged over about 0.1 eV, so beside a steep edge they take in its tail.", "The rest of the states lies in shells that aren't named, such as most elements' outer s, or in no orbital, as between the atoms. Most metals' empty p shells aren't projected on, so their neighbours' counts and shares take in part of that weight.", "The d shell of Y is wide enough to take in part of the neighbours' states, so its weight in the filled states and at the Fermi level can be too high.", "The remaining notes are on the crystal's structure and ground state.", "r²SCAN can give a metal moments that are too large, or that the real one lacks, and can choose the wrong order.", "r²SCAN's large moments on Mn made several metals' volumes over 5% too large in our tests."], "caution": "The crystal's structure or ground state is in some doubt; see the notes after the results.", "structure": {"origin_choice": 2, "cell": {"a": 10.456, "c": 6.579}, "sites": [["Y", "4a", 0, 0.75, 0.125], ["Mn", "4b", 0, 0.25, 0.375], ["Mn", "32i", 0.122, 0.0458, 0.1804], ["Si", "8d", 0, 0, 0.5]], "relaxed_in": "r²SCAN", "starting_structure": "a guess, made by putting other elements into a known structure and scaling its cell"}, "values": {"filled_shells": {"Y 4d": {"electrons_per_atom": 2.2, "centre_eV": -2.22, "lower_mark_eV": -5.1, "upper_mark_eV": -0.3}, "Mn 3d": {"electrons_per_atom": 5.7, "centre_eV": -3.07, "lower_mark_eV": -4.5, "upper_mark_eV": -1.0}, "Si 3p": {"electrons_per_atom": 3.5, "centre_eV": -3.8, "lower_mark_eV": -6.2, "upper_mark_eV": -1.1}}, "states_at_the_fermi_level_per_eV_per_atom": 0.65, "mean_states_per_eV_per_atom_in_ranges_from_the_fermi_level": {"−1.5 to 0 eV": 0.67, "−0.3 to 0 eV": 0.68, "0 to 0.3 eV": 0.66, "0 to 1.5 eV": 1.01}, "shares_at_the_fermi_level_percent": {"Mn 3d": 67, "Y 4d": 10, "Si 3p": 3, "the rest": 20}, "states_at_the_fermi_level_per_eV_per_atom_of_its_element": {"Y 4d": 0.8, "Mn 3d": 0.58, "Si 3p": 0.12}}, "ground_state": {"method": "r²SCAN", "program": "our DFT code", "energy_above_hull_meV_per_atom": 40, "magnetic_order": "ferrimagnetic", "kind_of_order_is_decided_in_this_method": false}, "notes_on_the_results": {"notes": ["Within 1.5 eV of the Fermi level the density of states, per eV and atom and averaged over about 0.1 eV, is highest (1.59) at the upper end of that range. Within 1.5 eV of the Fermi level it is lowest (0.57) at −0.55 eV.", "The remaining notes are on the crystal's structure and ground state.", "The magnetic order is undecided, since the lowest states are too close to rank with confidence.", "In its magnetic order, a distortion strains the crystal by up to 0.6% and shifts atoms by up to 0.02 Å, which is averaged out in the structure that is given."]}, "run_times": {"this_property": ["Our DFT code, r²SCAN single point with density of states (24 atoms, 7×7×7 k-mesh, 12×12×12 k-mesh for the density of states, spin-polarised): 8.0 min on 16 vCPUs (Intel Xeon)."]}}